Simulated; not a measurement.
{"material": "Pm-3m BaZrO₃(110) on Pnma LaInO₃(001)", "family": "junctions of semiconductors and insulators", "design": {"substrate": "LaInO3", "film": "BaZrO3", "fit": 1}, "method": "One abrupt interface between two stoichiometric slabs in vacuum, at 0 K, with the film strained to the substrate. Indices are on the axes of each space group's standard setting. Each crystal was relaxed beforehand in r²SCAN+rVV10 in VASP. The learned potential PET-MAD ranked its faces and endings, and with D3 chose the arrangement, and but for magnetic metals and some other magnets set the film's thinning and inner displacements and each slab's far face, which DFT holds as they are. r²SCAN+rVV10 in our DFT code (PAW, 480 eV, dipole correction) relaxed up to 6 Å on each side of the interface, and the same atoms of each slab alone, for up to three pairs of endings. The values are those of the pair with the highest work of separation less the cost of its two cuts, which is the potential's less what the bare slabs gain in DFT. Band edges are those of the unstrained bulk crystals in HSE06, plus any spin–orbit shift from r²SCAN in VASP, lined up by the atoms' potentials in each slab's middle, and followed to the interface along any field there.", "check_against_measurements": {"summary": "The valence offsets were compared with published measurements on 103 pairs, whatever face was measured, and the conduction offsets on 40, many of them derived from measured gaps. They were 0.91 and 0.93 eV off (root mean square). Half of the valence offsets were within 0.38 eV, but 19 missed by over 1 eV, and the worst by 3.9 eV. Sorted afterwards, those with a face that is said to be made neutral by a partly filled plane, or with a warning of a field, did no better than predicting no change, and those with a gap of over 6 eV were about 1.2 eV off. The work and the dipole are unchecked. About a fifth of the library was added after this comparison: most of its magnets, ordered alloys and semimetals, every crystal of over 24 atoms, and those with Pr, Nd or a noble gas.", "properties": {"valence offset": {"bar": "missed, with a mean error in a change of 0.92 eV, against a bar of 0.35 and 1.76 for predicting no change", "least_change_taken_as_resolved": "0.95 eV"}, "conduction offset": {"bar": "missed, with a mean error in a change of 0.70 eV, against a bar of 0.35 and 1.42 for predicting no change", "least_change_taken_as_resolved": "0.95 eV"}}}, "warnings": ["Nothing tests how far the two crystals would react in time, or whether this interface could be grown. Other faces, endings or oxygen contents can give very different values."], "caution": "Some of these results are doubtful; see the notes after them.", "substrate": {"formula": "LaInO3", "space_group": "Pnma", "lattice_lengths_A": [5.941, 8.227, 5.723], "face": "(001)", "cells_in_the_ending": 1, "outer_planes_before_relaxing": "O₂, O at 0.5 Å, La₂In₂ at 1.1 Å, O at 1.8 Å", "on_the_relaxed_bare_face": "each element's outermost atom lies at a depth of 0.0 Å for O, 0.8 Å for La and 0.9 Å for In", "hse06_gap_eV": 4.35, "r2scan_rvv10_gap_without_spin_orbit_coupling_eV": 3.51, "spin_orbit_coupling_included": true, "bare_ionisation_energy_eV": 6.54, "bare_electron_affinity_eV": 2.19}, "film": {"formula": "BaZrO3", "space_group": "Pm-3m", "lattice_lengths_A": [4.195, 4.195, 4.195], "face": "(110)", "cells_in_the_ending": 1, "outer_planes_before_relaxing": "O, BaZrO at 1.5 Å, O₂ at 3.0 Å (the cut goes through a plane of O₂, and leaves it partly filled, with O)", "on_the_relaxed_bare_face": "each element's outermost atom lies at a depth of 0.0 Å for O, 1.0 Å for Ba and 1.1 Å for Zr", "note": "The lattice lengths are the unstrained crystal's, and the bare levels the strained film's.", "hse06_gap_eV": 4.68, "r2scan_rvv10_gap_without_spin_orbit_coupling_eV": 3.74, "spin_orbit_coupling_included": true, "bare_ionisation_energy_eV": 7.08, "bare_electron_affinity_eV": 2.4}, "fit": "2 cells of BaZrO₃(110) on 1 of LaInO₃(001), with [1-10] along [100], in 48.9 Å² and 140 atoms; the film is strained by +0.1% and −1.9% in the plane and +0.6% along its normal", "values": {"valence_offset_eV": -0.44, "conduction_offset_eV": -0.11, "work_of_separation_J_per_m2": 2.89, "shortest_distance_across_A": 2.11, "interface_dipole_eV": 0.1, "alignment": "between types I and II, as the two conduction edges are nearly level"}, "standard_errors": {}, "definitions": {"valence_offset_eV": "The film's valence edge less the substrate's.", "conduction_offset_eV": "The film's conduction edge less the substrate's.", "work_of_separation_J_per_m2": "The energy to part the interface into two relaxed slabs, with the film still strained.", "shortest_distance_across_A": "The shortest distance between an atom of the substrate and one of the film.", "interface_dipole_eV": "How far joining raises the film's levels against the substrate's, from where a common vacuum level puts them."}, "search": ["the learned potential PET-MAD, with D3's dispersion, relaxed 32 placings, and has a work of separation of 2.88 J/m² for this one", "LaInO₃ ends, before relaxing and in one cell of its face, in O₂, O at 0.5 Å, La₂In₂ at 1.1 Å, O at 1.8 Å", "BaZrO₃ ends, before relaxing and in one cell of its face, in O, BaZrO at 1.5 Å, O₂ at 3.0 Å (the cut goes through a plane of O₂, and leaves it partly filled, with O)"], "other_endings": [], "bonding": "shortest distance across 2.11 Å (Zr–O, the film's atom first); contacts within 1.17 times their covalent radii and 0.7 Å of both atoms' shortest: Zr–O 4.1 per nm² at 2.11 Å, O–In 4.1 per nm² at 2.14 Å, Ba–O 2.0 per nm² at 2.55 Å, O–La 8.2 per nm² at 2.58–3.16 Å", "structure": {"cell_A": [[5.941, 0.0, 0.0], [0.0, 8.227, 0.0], [0.0, 0.0, 53.76]], "symbols": "O O O La In In La O O O O O O La In In La O O O O O O La In In La O O O O O O La In In La O O O O O O La In In La O O O O O O La In In La O O O O O O La In In La O O O O Ba Zr O O O Ba Zr O O O Ba Zr O O O Ba Zr O O O Ba Zr O O O Ba Zr O O O Ba Zr O O O Ba Zr O O O Ba Zr O O O Ba Zr O O O Ba Zr O O O Ba Zr O O O Ba Zr O O O Ba Zr O O", "substrate_atoms": 70, "positions_from_the_learned_potential_A": [[2.0, 3.94, 6.94], [2.0, 0.19, 6.94], [0.22, 6.17, 7.4], [3.08, 2.07, 7.72], [0.11, 8.22, 7.85], [0.11, 4.13, 7.85], [2.64, 6.18, 7.7], [5.57, 2.06, 8.11], [4.17, 4.57, 8.86], [4.18, 7.76, 8.87], [1.1, 4.47, 9.7], [1.11, 7.86, 9.7], [2.68, 2.06, 9.99], [5.61, 6.17, 10.52], [2.99, 8.22, 10.64], [2.99, 4.12, 10.64], [0.33, 2.06, 10.76], [3.25, 6.17, 11.29], [4.74, 3.59, 11.79], [4.74, 0.53, 11.79], [1.79, 3.62, 12.39], [1.79, 0.5, 12.39], [0.27, 6.17, 12.86], [3.29, 2.06, 13.42], [0.0, 0.0, 13.51], [0.0, 4.11, 13.51], [2.65, 6.17, 13.6], [5.67, 2.06, 14.16], [4.15, 4.61, 14.63], [4.15, 7.73, 14.63], [1.18, 4.61, 15.25], [1.18, 7.73, 15.25], [2.7, 2.06, 15.72], [5.62, 6.17, 16.28], [2.97, 0.0, 16.37], [2.97, 4.11, 16.37], [0.32, 2.06, 16.46], [3.24, 6.17, 17.03], [4.76, 3.62, 17.49], [4.76, 0.5, 17.49], [1.79, 3.62, 18.11], [1.79, 0.5, 18.11], [0.27, 6.17, 18.58], [3.29, 2.06, 19.14], [0.0, 0.0, 19.23], [0.0, 4.11, 19.23], [2.65, 6.17, 19.32], [5.67, 2.06, 19.89], [4.15, 4.61, 20.35], [4.15, 7.73, 20.35], [1.18, 4.62, 20.96], [1.18, 7.72, 20.96], [2.7, 2.06, 21.42], [5.6, 6.17, 22.0], [2.96, 0.0, 22.08], [2.96, 4.11, 22.08], [0.32, 2.06, 22.22], [3.23, 6.17, 22.76], [4.76, 3.68, 23.18], [4.75, 0.44, 23.19], [1.81, 3.61, 23.8], [1.81, 0.5, 23.8], [0.29, 6.17, 24.35], [3.28, 2.06, 24.9], [0.01, 8.23, 24.93], [0.01, 4.12, 24.93], [2.71, 6.17, 25.05], [5.65, 2.06, 25.37], [4.18, 4.45, 26.17], [4.17, 7.89, 26.17], [1.1, 0.0, 46.82], [5.84, 6.17, 45.8], [2.7, 0.0, 45.76], [3.14, 6.17, 45.94], [4.53, 0.0, 44.37], [1.62, 8.22, 44.11], [2.94, 6.17, 42.74], [5.87, 0.0, 42.79], [0.01, 6.17, 42.79], [1.46, 8.23, 41.28], [4.43, 8.23, 41.28], [5.92, 6.17, 39.79], [2.94, 8.23, 39.79], [2.94, 6.17, 39.79], [4.43, 8.23, 38.3], [1.46, 8.23, 38.3], [2.94, 6.17, 36.81], [5.92, 8.23, 36.81], [5.92, 6.17, 36.81], [1.46, 8.23, 35.32], [4.43, 8.23, 35.32], [5.92, 6.17, 33.82], [2.94, 8.23, 33.82], [2.94, 6.17, 33.82], [4.43, 8.23, 32.33], [1.46, 8.23, 32.33], [2.93, 6.17, 30.87], [5.92, 0.02, 30.85], [5.91, 6.17, 30.75], [1.51, 0.15, 29.4], [4.48, 0.15, 29.29], [5.83, 6.17, 27.92], [2.92, 8.2, 27.85], [3.0, 6.17, 28.17], [1.37, 7.88, 26.54], [1.1, 4.11, 46.82], [5.84, 2.06, 45.8], [2.7, 4.11, 45.76], [3.14, 2.06, 45.94], [4.53, 4.11, 44.37], [1.62, 4.11, 44.11], [2.94, 2.06, 42.74], [5.87, 4.11, 42.79], [0.01, 2.06, 42.79], [1.46, 4.11, 41.28], [4.43, 4.11, 41.28], [5.92, 2.06, 39.79], [2.94, 4.11, 39.79], [2.94, 2.06, 39.79], [4.43, 4.11, 38.3], [1.46, 4.11, 38.3], [2.94, 2.06, 36.81], [5.92, 4.11, 36.81], [5.92, 2.06, 36.81], [1.46, 4.11, 35.32], [4.43, 4.11, 35.32], [5.92, 2.06, 33.82], [2.94, 4.11, 33.82], [2.94, 2.06, 33.82], [4.43, 4.11, 32.33], [1.46, 4.11, 32.33], [2.96, 2.06, 30.9], [5.92, 4.09, 30.85], [5.9, 2.06, 30.97], [1.51, 3.97, 29.4], [4.48, 3.97, 29.29], [0.02, 2.06, 27.91], [2.92, 4.14, 27.85], [2.97, 2.06, 27.44], [1.38, 4.46, 26.54]], "relaxed_positions_A": [[2.0, 3.94, 6.94], [2.0, 0.19, 6.94], [0.22, 6.17, 7.4], [3.08, 2.07, 7.72], [0.11, 8.22, 7.85], [0.11, 4.13, 7.85], [2.64, 6.18, 7.7], [5.57, 2.06, 8.11], [4.17, 4.57, 8.86], [4.18, 7.76, 8.87], [1.1, 4.47, 9.7], [1.11, 7.86, 9.7], [2.68, 2.06, 9.99], [5.61, 6.17, 10.52], [2.99, 8.22, 10.64], [2.99, 4.12, 10.64], [0.33, 2.06, 10.76], [3.25, 6.17, 11.29], [4.74, 3.59, 11.79], [4.74, 0.53, 11.79], [1.79, 3.62, 12.39], [1.79, 0.5, 12.39], [0.27, 6.17, 12.86], [3.29, 2.06, 13.42], [0.0, 0.0, 13.51], [0.0, 4.11, 13.51], [2.65, 6.17, 13.6], [5.67, 2.06, 14.16], [4.15, 4.61, 14.63], [4.15, 7.73, 14.63], [1.18, 4.61, 15.25], [1.18, 7.73, 15.25], [2.7, 2.06, 15.72], [5.62, 6.17, 16.28], [2.97, 0.0, 16.37], [2.97, 4.11, 16.37], [0.32, 2.06, 16.46], [3.24, 6.17, 17.03], [4.76, 3.62, 17.49], [4.76, 0.5, 17.49], [1.79, 3.62, 18.11], [1.79, 0.5, 18.11], [0.27, 6.17, 18.58], [3.29, 2.06, 19.14], [0.0, 0.0, 19.23], [0.0, 4.11, 19.23], [2.65, 6.17, 19.32], [5.67, 2.06, 19.89], [4.15, 4.61, 20.35], [4.15, 7.73, 20.35], [1.17, 4.61, 20.97], [1.17, 7.73, 20.97], [2.7, 2.06, 21.44], [5.61, 6.17, 22.0], [2.97, 0.0, 22.08], [2.97, 4.11, 22.08], [0.31, 2.06, 22.21], [3.22, 6.17, 22.76], [4.76, 3.68, 23.19], [4.76, 0.44, 23.2], [1.81, 3.62, 23.81], [1.81, 0.49, 23.81], [0.28, 6.17, 24.35], [3.28, 2.06, 24.89], [0.01, 8.22, 24.94], [0.01, 4.12, 24.94], [2.71, 6.17, 25.05], [5.65, 2.06, 25.39], [4.18, 4.46, 26.19], [4.18, 7.88, 26.19], [1.1, 0.0, 46.84], [5.84, 6.17, 45.82], [2.7, 0.0, 45.78], [3.14, 6.17, 45.96], [4.53, 0.0, 44.38], [1.62, 8.23, 44.13], [2.94, 6.17, 42.76], [5.87, 0.0, 42.81], [0.01, 6.17, 42.81], [1.46, 8.23, 41.3], [4.43, 8.23, 41.3], [5.92, 6.17, 39.81], [2.95, 8.23, 39.81], [2.95, 6.17, 39.81], [4.43, 8.23, 38.32], [1.46, 8.23, 38.32], [2.95, 6.17, 36.82], [5.92, 8.23, 36.82], [5.92, 6.17, 36.82], [1.46, 8.23, 35.33], [4.43, 8.23, 35.33], [5.92, 6.17, 33.84], [2.95, 8.23, 33.84], [2.95, 6.17, 33.84], [4.43, 8.23, 32.35], [1.46, 8.23, 32.35], [2.94, 6.17, 30.88], [5.92, 0.02, 30.85], [5.91, 6.17, 30.77], [1.51, 0.16, 29.41], [4.48, 0.15, 29.31], [5.83, 6.17, 27.92], [2.92, 8.21, 27.86], [3.0, 6.17, 28.19], [1.37, 7.87, 26.55], [1.1, 4.12, 46.84], [5.84, 2.06, 45.82], [2.7, 4.12, 45.78], [3.14, 2.06, 45.96], [4.53, 4.12, 44.38], [1.62, 4.11, 44.13], [2.94, 2.06, 42.76], [5.87, 4.12, 42.81], [0.01, 2.06, 42.81], [1.46, 4.11, 41.3], [4.43, 4.11, 41.3], [5.92, 2.06, 39.81], [2.95, 4.11, 39.81], [2.95, 2.06, 39.81], [4.43, 4.11, 38.32], [1.46, 4.11, 38.32], [2.95, 2.06, 36.82], [5.92, 4.11, 36.82], [5.92, 2.06, 36.82], [1.46, 4.11, 35.33], [4.43, 4.11, 35.33], [5.92, 2.06, 33.84], [2.95, 4.11, 33.84], [2.95, 2.06, 33.84], [4.43, 4.11, 32.35], [1.46, 4.11, 32.35], [2.96, 2.06, 30.9], [5.92, 4.09, 30.85], [5.9, 2.06, 31.0], [1.51, 3.96, 29.41], [4.48, 3.96, 29.31], [0.02, 2.06, 27.92], [2.93, 4.14, 27.86], [2.97, 2.06, 27.44], [1.37, 4.47, 26.55]], "largest_force_eV_per_A": 0.044}, "notes_on_the_results": {"warnings": ["BaZrO₃'s bare levels, and so the dipole, are those of its partly filled plane, and may be far from a real surface's. So may the line-up, where the crystals hardly bond."]}, "run_times": ["structure search with the learned potential PET-MAD and D3 (140 atoms): 306 s on 16 vCPUs (AMD EPYC).", "r²SCAN+rVV10 potentials and edges of a bulk crystal in our DFT code, 2 runs (5 to 20 atoms): 5 to 13 s each on 16 vCPUs (AMD EPYC).", "HSE06 band edges of a bulk crystal in our DFT code (20 atoms): 16 s on 60 vCPUs (AMD EPYC).", "HSE06 band edges of a bulk crystal in our DFT code (5 atoms): 5 s on 16 vCPUs (AMD EPYC).", "r²SCAN+rVV10 relaxation of a slab in our DFT code, 3 runs (70 to 140 atoms): 55 to 330 s each on 16 vCPUs (AMD EPYC, Intel Xeon).", "r²SCAN+rVV10 single point of a slab in our DFT code, 3 runs (70 to 140 atoms): 40 to 165 s each on 16 vCPUs (AMD EPYC)."]}